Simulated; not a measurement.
{"material": "P4₂/mnm TiO₂(100) on I-42d AgGaTe₂(110)", "family": "junctions of semiconductors and insulators", "design": {"substrate": "AgGaTe2", "film": "TiO2", "fit": 1}, "method": "One abrupt interface between two stoichiometric slabs in vacuum, at 0 K, with the film strained to the substrate. Each crystal was relaxed beforehand in r²SCAN+rVV10 in VASP. The learned potential PET-MAD ranked its faces and endings, and with D3 chose the arrangement, and but for a ferromagnet set the film's thinning and inner displacements and each slab's far face, which DFT holds as they are. r²SCAN+rVV10 in our DFT code (PAW, 480 eV, dipole correction) relaxed up to 6 Å on each side of the interface, and the same atoms of each slab alone, for up to three pairs of endings. The values are those of the pair with the highest work of separation less what its two cuts cost in the potential. Band edges are those of the unstrained bulk crystals in HSE06, plus any spin–orbit shift from r²SCAN in VASP, lined up by the atoms' potentials in each slab's middle, and followed to the interface along any field there.", "check_against_measurements": {"summary": "The valence offsets were compared with published measurements on 103 pairs, whatever face was measured, and the conduction offsets on 40, many of them derived from measured gaps. They were 0.91 and 0.93 eV off (root mean square). Half of the valence offsets were within 0.38 eV, but 19 missed by over 1 eV, and the worst by 3.9 eV. Sorted afterwards, those with a face that is said to be made neutral by a partly filled plane, or with a warning of a field, did no better than predicting no change, and those with a gap of over 6 eV were about 1.2 eV off. The work and the dipole are unchecked. About a fifth of the library was added after this comparison: most of its magnets, ordered alloys and semimetals, every crystal of over 24 atoms, and those with Pr, Nd or a noble gas.", "properties": {"valence offset": {"bar": "missed, with a mean error in a change of 0.92 eV, against a bar of 0.35 and 1.76 for predicting no change", "least_change_taken_as_resolved": "0.95 eV"}, "conduction offset": {"bar": "missed, with a mean error in a change of 0.70 eV, against a bar of 0.35 and 1.42 for predicting no change", "least_change_taken_as_resolved": "0.95 eV"}}}, "known_limit": "Our DFT code often warns that a k-mesh, which is shifted off Γ, lacks the crystal's symmetry. For 107 bulk crystals with that warning, the HSE06 gaps were within 0.1 eV of VASP's. Its effect on the slabs is untested.", "warnings": ["Nothing tests whether the two crystals would react, or whether this interface could be grown. Other faces, endings or oxygen contents can give very different values."], "caution": "Some of these results are doubtful; see the notes after them.", "substrate": {"formula": "AgGaTe2", "space_group": "I-42d", "lattice_lengths_A": [6.32, 6.32, 12.068], "face": "(110)", "cells_in_the_ending": 1, "outer_planes_before_relaxing": "AgGaTe₂, AgGaTe₂ at 2.3 Å", "hse06_gap_eV": 1.06, "spin_orbit_coupling_included": true, "bare_ionisation_energy_eV": 5.2, "bare_electron_affinity_eV": 4.14}, "film": {"formula": "TiO2", "space_group": "P4_2/mnm", "lattice_lengths_A": [4.587, 4.587, 2.957], "face": "(100)", "cells_in_the_ending": 1, "outer_planes_before_relaxing": "O, Ti at 0.9 Å, O at 1.8 Å, O at 2.3 Å", "hse06_gap_eV": 3.37, "spin_orbit_coupling_included": false, "bare_ionisation_energy_eV": 8.27, "bare_electron_affinity_eV": 4.89}, "fit": "4 cells of TiO₂(100) on 1 of AgGaTe₂(110), with [01-2] along [1-11], in 53.9 Å² and 136 atoms; the film is strained by +2.0% and −2.6% in the plane and +0.7% along its normal", "values": {"valence_offset_eV": -2.89, "conduction_offset_eV": -0.58, "work_of_separation_J_per_m2": 0.48, "shortest_distance_across_A": 1.94, "interface_dipole_eV": 0.18, "alignment": "staggered (type II), with the lower conduction edge in TiO₂ and the higher valence edge in AgGaTe₂"}, "standard_errors": {"valence_offset_eV": 0.2, "conduction_offset_eV": 0.2}, "definitions": {"valence_offset_eV": "The film's valence edge less the substrate's.", "conduction_offset_eV": "The film's conduction edge less the substrate's.", "work_of_separation_J_per_m2": "The energy to part the interface into two relaxed slabs, with the film still strained.", "shortest_distance_across_A": "The shortest distance between an atom of the substrate and one of the film.", "interface_dipole_eV": "How far joining raises the film's levels against the substrate's, from where a common vacuum level puts them.", "standard_errors": "Rough allowances for tied endings, a field in a slab or charge in r²SCAN's bands. They aren't statistical, and leave out the method's own error."}, "search": ["the learned potential PET-MAD, with D3's dispersion, relaxed 32 placings, and has a work of separation of 0.63 J/m² for this one", "AgGaTe₂ ends, before relaxing and in one cell of its face, in AgGaTe₂, AgGaTe₂ at 2.3 Å", "TiO₂ ends, before relaxing and in one cell of its face, in O, Ti at 0.9 Å, O at 1.8 Å, O at 2.3 Å"], "other_endings": [], "bonding": "shortest distance across 1.94 Å (O–Ga, the film's atom first); contacts within 1.17 times their covalent radii and 0.7 Å of both atoms' shortest: O–Ga 1.9 per nm² at 1.94 Å, Ti–Te 3.7 per nm² at 2.95–3.31 Å", "structure": {"cell_A": [[7.508, 0.0, 0.0], [-2.189, 7.182, 0.0], [0.0, 0.0, 53.76]], "symbols": "Te Ag Ga Te Te Ag Ga Te Te Ag Ga Te Te Ag Ga Te Te Ag Ga Te Te Ag Ga Te Te Ag Ga Te Te Ag Ga Te Te Ag Ga Te Te Ag Ga Te O Ti O O Ti O O Ti O O Ti O O Ti O O Ti O O Ti O O Ti O O Ti O O Ti O O Ti O O Ti O O Ti O O Ti O O Ti O O Ti O O Ti O O Ti O O Ti O O Ti O O Ti O O Ti O O Ti O O Ti O O Ti O O Ti O O Ti O O Ti O O Ti O O Ti O O Ti O O Ti O", "substrate_atoms": 40, "positions_from_the_learned_potential_A": [[-1.16, 6.2, 6.6], [3.17, 0.16, 7.83], [6.06, 3.99, 7.75], [3.78, 2.85, 7.21], [0.12, 2.63, 9.32], [-1.96, 6.93, 9.16], [2.58, 3.6, 9.42], [2.8, 6.22, 9.52], [3.82, 2.63, 11.55], [-1.09, 3.59, 11.63], [3.75, 0.0, 11.63], [-0.93, 6.35, 11.71], [2.82, 6.35, 13.78], [2.66, 3.59, 13.86], [7.51, 0.0, 13.86], [0.07, 2.63, 13.94], [-1.02, 6.22, 16.02], [3.75, -0.0, 16.1], [-1.09, 3.59, 16.1], [3.92, 2.76, 16.18], [0.16, 2.76, 18.25], [-0.0, 0.0, 18.33], [2.66, 3.59, 18.33], [2.73, 6.22, 18.41], [3.82, 2.63, 20.49], [-1.09, 3.59, 20.57], [3.75, 0.0, 20.57], [-0.93, 6.35, 20.64], [2.85, 6.29, 22.69], [2.61, 3.52, 22.84], [-2.17, 7.16, 22.83], [0.0, 2.61, 22.88], [-0.86, 6.22, 24.9], [4.05, 0.08, 25.04], [6.34, 3.63, 25.06], [3.85, 2.82, 25.2], [0.03, 2.6, 27.1], [4.77, 7.07, 26.65], [2.38, 3.73, 27.22], [2.34, 6.26, 27.51], [2.64, 6.01, 47.16], [1.12, 6.5, 46.22], [1.62, 4.64, 45.43], [3.99, 0.23, 44.81], [5.81, 0.17, 43.95], [0.23, 5.31, 43.07], [2.77, 6.2, 42.52], [1.06, 6.42, 41.63], [1.75, 4.82, 40.74], [4.06, 0.33, 40.22], [5.8, 0.14, 39.32], [0.26, 5.33, 38.42], [2.8, 6.23, 37.91], [1.06, 6.42, 37.01], [1.75, 4.82, 36.12], [4.06, 0.33, 35.6], [5.8, 0.14, 34.7], [0.24, 5.3, 33.79], [2.78, 6.21, 33.23], [1.07, 6.45, 32.41], [1.67, 4.71, 31.49], [3.92, 0.17, 30.87], [5.84, 0.19, 30.03], [0.1, 5.15, 29.22], [5.06, 4.22, 47.16], [3.54, 4.7, 46.22], [4.04, 2.84, 45.43], [4.22, 5.62, 44.81], [-1.47, 5.56, 43.95], [2.66, 3.51, 43.07], [5.2, 4.4, 42.52], [3.49, 4.63, 41.63], [4.17, 3.02, 40.74], [4.29, 5.71, 40.22], [-1.48, 5.52, 39.32], [2.69, 3.54, 38.42], [5.23, 4.44, 37.91], [3.49, 4.63, 37.01], [4.17, 3.02, 36.12], [4.29, 5.71, 35.6], [-1.48, 5.52, 34.7], [2.66, 3.51, 33.79], [5.21, 4.41, 33.23], [3.51, 4.65, 32.38], [4.1, 2.92, 31.53], [4.16, 5.53, 30.85], [-1.43, 5.6, 30.15], [2.52, 3.22, 29.05], [2.4, 0.63, 47.16], [0.88, 1.11, 46.22], [-0.8, 6.43, 45.43], [1.56, 2.03, 44.81], [3.38, 1.97, 43.95], [5.32, 7.1, 43.07], [2.54, 0.81, 42.52], [0.83, 1.04, 41.63], [-0.68, 6.61, 40.74], [1.63, 2.12, 40.22], [3.37, 1.93, 39.32], [-2.16, 7.13, 38.42], [2.57, 0.85, 37.91], [0.83, 1.04, 37.01], [-0.68, 6.61, 36.12], [1.63, 2.12, 35.6], [3.37, 1.93, 34.7], [5.32, 7.1, 33.8], [2.55, 0.82, 33.24], [0.82, 1.05, 32.37], [-0.74, 6.51, 31.55], [1.5, 1.96, 30.89], [3.46, 1.94, 30.17], [5.28, 6.97, 29.19], [-0.02, 2.42, 47.16], [5.96, 2.9, 46.22], [6.47, 1.05, 45.43], [-0.86, 3.82, 44.81], [0.96, 3.77, 43.95], [5.08, 1.72, 43.07], [0.11, 2.6, 42.52], [5.91, 2.83, 41.63], [6.6, 1.23, 40.74], [-0.79, 3.92, 40.22], [0.95, 3.73, 39.32], [5.11, 1.74, 38.42], [0.14, 2.64, 37.91], [5.91, 2.83, 37.01], [6.6, 1.23, 36.12], [-0.79, 3.92, 35.6], [0.95, 3.73, 34.7], [5.08, 1.71, 33.79], [0.11, 2.61, 33.24], [5.92, 2.81, 32.41], [6.52, 1.11, 31.51], [-0.91, 3.72, 30.89], [0.89, 3.77, 30.16], [4.99, 1.64, 29.21]], "relaxed_positions_A": [[-1.16, 6.2, 6.6], [3.17, 0.16, 7.83], [6.06, 3.99, 7.75], [3.78, 2.85, 7.21], [0.12, 2.63, 9.32], [-1.96, 6.93, 9.16], [2.58, 3.6, 9.42], [2.8, 6.22, 9.52], [3.82, 2.63, 11.55], [-1.09, 3.59, 11.63], [3.75, 0.0, 11.63], [-0.93, 6.35, 11.71], [2.82, 6.35, 13.78], [2.66, 3.59, 13.86], [7.51, 0.0, 13.86], [0.07, 2.63, 13.94], [-1.02, 6.22, 16.02], [3.75, 0.0, 16.1], [-1.09, 3.59, 16.1], [3.92, 2.76, 16.18], [0.16, 2.76, 18.25], [0.0, 0.0, 18.33], [2.66, 3.59, 18.33], [2.73, 6.22, 18.41], [3.82, 2.63, 20.49], [-1.09, 3.59, 20.57], [3.75, 0.0, 20.57], [-0.93, 6.35, 20.64], [2.86, 6.28, 22.68], [2.6, 3.5, 22.82], [-2.17, 7.16, 22.8], [-0.01, 2.61, 22.91], [-0.87, 6.22, 24.88], [4.02, 0.09, 25.0], [6.34, 3.62, 25.06], [3.85, 2.82, 25.21], [0.02, 2.62, 27.14], [4.76, 7.13, 26.56], [2.4, 3.74, 27.2], [2.38, 6.29, 27.52], [2.62, 5.99, 47.14], [1.1, 6.47, 46.2], [1.6, 4.61, 45.42], [3.97, 0.21, 44.8], [5.79, 0.15, 43.93], [0.22, 5.28, 43.06], [2.75, 6.17, 42.51], [1.05, 6.4, 41.61], [1.73, 4.79, 40.72], [4.04, 0.31, 40.2], [5.78, 0.11, 39.31], [0.24, 5.31, 38.41], [2.78, 6.21, 37.89], [1.05, 6.4, 37.0], [1.73, 4.79, 36.1], [4.04, 0.31, 35.58], [5.78, 0.11, 34.69], [0.24, 5.3, 33.81], [2.78, 6.2, 33.23], [1.07, 6.45, 32.4], [1.67, 4.7, 31.49], [3.91, 0.17, 30.88], [5.82, 0.16, 29.98], [0.11, 5.18, 29.25], [5.04, 4.19, 47.14], [3.52, 4.68, 46.2], [4.03, 2.82, 45.42], [4.2, 5.6, 44.8], [-1.48, 5.54, 43.93], [2.64, 3.49, 43.06], [5.18, 4.38, 42.51], [3.47, 4.6, 41.61], [4.16, 3.0, 40.72], [4.28, 5.69, 40.2], [-1.49, 5.5, 39.31], [2.67, 3.51, 38.41], [5.21, 4.41, 37.89], [3.47, 4.6, 37.0], [4.16, 3.0, 36.1], [4.28, 5.69, 35.58], [-1.49, 5.5, 34.69], [2.65, 3.51, 33.81], [5.2, 4.41, 33.23], [3.5, 4.64, 32.36], [4.08, 2.92, 31.54], [4.16, 5.53, 30.85], [-1.44, 5.6, 30.15], [2.54, 3.23, 29.06], [2.38, 0.6, 47.14], [0.86, 1.09, 46.2], [-0.82, 6.41, 45.42], [1.55, 2.0, 44.8], [3.37, 1.95, 43.93], [5.3, 7.08, 43.06], [2.52, 0.79, 42.51], [0.81, 1.01, 41.61], [-0.69, 6.59, 40.72], [1.62, 2.1, 40.2], [3.35, 1.91, 39.31], [-2.18, 7.11, 38.41], [2.55, 0.82, 37.89], [0.81, 1.01, 37.0], [-0.69, 6.59, 36.1], [1.62, 2.1, 35.58], [3.35, 1.91, 34.69], [5.31, 7.1, 33.82], [2.55, 0.81, 33.25], [0.79, 1.04, 32.34], [-0.76, 6.49, 31.57], [1.5, 1.96, 30.9], [3.44, 1.94, 30.16], [5.3, 7.0, 29.24], [-0.04, 2.4, 47.14], [5.95, 2.88, 46.2], [6.45, 1.02, 45.42], [-0.88, 3.8, 44.8], [0.94, 3.74, 43.93], [5.07, 1.69, 43.06], [0.1, 2.58, 42.51], [5.9, 2.81, 41.61], [6.58, 1.2, 40.72], [-0.81, 3.9, 40.2], [0.93, 3.71, 39.31], [5.09, 1.72, 38.41], [0.13, 2.62, 37.89], [5.9, 2.81, 37.0], [6.58, 1.2, 36.1], [-0.81, 3.9, 35.58], [0.93, 3.71, 34.69], [5.08, 1.71, 33.81], [0.1, 2.61, 33.25], [5.91, 2.78, 32.39], [6.5, 1.1, 31.53], [-0.91, 3.72, 30.9], [0.88, 3.77, 30.13], [5.0, 1.66, 29.24]], "largest_force_eV_per_A": 0.029}, "notes_on_the_results": {"warnings": ["In r²SCAN's narrower gaps the two crystals' bands overlap, so charge that passes between them may make the offsets too small."]}, "run_times": ["structure search with the learned potential PET-MAD and D3 (136 atoms): 314 s on 16 vCPUs (AMD EPYC).", "r²SCAN+rVV10 potentials and edges of a bulk crystal in our DFT code, 2 runs (6 to 8 atoms): 4 to 8 s each on 16 vCPUs (AMD EPYC).", "HSE06 band edges of a bulk crystal in our DFT code, 2 runs (6 to 8 atoms): 6 to 13 s each on 16 vCPUs (AMD EPYC).", "r²SCAN+rVV10 relaxation of a slab in our DFT code, 3 runs (40 to 136 atoms): 40 to 449 s each on 16 vCPUs (AMD EPYC, Intel Xeon).", "r²SCAN+rVV10 single point of a slab in our DFT code, 3 runs (40 to 136 atoms): 34 to 326 s each on 16 vCPUs (AMD EPYC, Intel Xeon)."]}